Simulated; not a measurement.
{"formula": "SrGa2(P2O7)2", "space_group": "P-1", "property": "surface energy and band edges", "of": {"face": "(0 1 0)", "termination": "half a plane of SrGa, with O at 0.70 Å beneath it as cut"}, "method": {"name": "r²SCAN on a slab", "program": "dft"}, "notes": ["The cut leaves half of one plane on each side, and a face that ends in a whole plane can have very different values.", "The cut breaks 10.9 Sr–O (2.47 to 3.02 Å) and 8.2 Ga–O (1.91 to 2.03 Å) bonds per nm², for the two new faces together.", "The slab is bare and stoichiometric. A learned potential (PET-OMat) chose its cut and starting positions, from which r²SCAN relaxed it, with its middle held.", "The remaining notes are on the crystal's structure and ground state.", "The gap in r²SCAN is typically 20 to 30% too narrow, by our tests."], "caution": "Some of these results are doubtful; see the notes after them.", "structure": {"cell": {"a": 4.741, "b": 7.08, "c": 7.732, "alpha": 90.03, "beta": 87.32, "gamma": 73.15}, "sites": [["Sr", "1a", 0, 0, 0], ["Ga", "1b", 0, 0, 0.5], ["Ga", "1e", 0.5, 0.5, 0], ["P", "2i", 0.0362, 0.3766, 0.2434], ["P", "2i", 0.384, 0.2342, 0.6961], ["O", "2i", 0.0961, 0.1836, 0.3372], ["O", "2i", 0.117, 0.6453, 0.9235], ["O", "2i", 0.1777, 0.103, 0.7008], ["O", "2i", 0.1912, 0.4525, 0.6455], ["O", "2i", 0.317, 0.4319, 0.2072], ["O", "2i", 0.3748, 0.8154, 0.4429], ["O", "2i", 0.4896, 0.2433, 0.8809]], "relaxed_in": "r²SCAN", "starting_structure": "a guess, made by putting other elements into another crystal's structure, and relaxing or resizing it with learned potentials", "slab": {"atoms": 126, "thickness_A": 20.3, "surface_cell": {"a": 7.73, "b": 9.48, "gamma": 87.3}}}, "values": {"surface_energy_J_per_m2": null, "ionisation_energy_eV": null, "electron_affinity_eV": null}, "ground_state": {"method": "r²SCAN", "program": "dft", "energy_above_hull_meV_per_atom": 0, "magnetic_order": "none"}, "notes_on_the_results": {"notes": ["More than 3.5 Å below the face, neighbouring atoms move 0.5 Å against each other as the slab relaxes, so it may no longer be a piece of this crystal. So its figures are unreliable, and none is given as a value."], "on_the_method": {"known_error": "None applies, since it gives no value."}}, "run_times": {"this_property": ["The learned potential PET-OMat, first guess at the structure, which DFT may not use (21 atoms): 15 s on 4 vCPUs (AMD EPYC).", "The learned potential PET-OMat, screening and relaxations of candidate slabs, 4 runs: from 5.7 min (at most 128 atoms, 1 face) to 22 min (at most 128 atoms, 13 faces) on 16 vCPUs (AMD EPYC), summing to 43 min.", "r²SCAN relaxation in a fixed cell, 10 runs (6 k-points, cell with vacuum): from 43 s (84 atoms, 8 steps) to 93 s (126 atoms, 7 steps) on 16 vCPUs (AMD EPYC), summing to 11 min.", "r²SCAN single point, 17 runs: from 8 s (42 atoms, 36 k-points) to 57 s (126 atoms, 9 k-points, cell with vacuum) on 16 vCPUs, summing to 8.8 min.", "r²SCAN single point (21 atoms, 54 k-points): 13 s on 4 vCPUs (AMD EPYC).", "r²SCAN single point with band energies, 5 runs (126 atoms, bands at 17 k-points, cell with vacuum): from 1.7 min to 2.0 min (both of those: 6 k-points) on 16 vCPUs (AMD EPYC), summing to 9.1 min.", "r²SCAN single point with band energies, 2 runs (21 atoms, bands at 1 k-point): 11 s (24 k-points) and 12 s (30 k-points) on 4 vCPUs (AMD EPYC).", "HSE06 single point with band energies (21 atoms, 24 k-points, bands at 1 k-point): 15 s on 16 vCPUs (AMD EPYC).", "HSE06 single point, 4 runs (84 atoms, 4 k-points, cell with vacuum): 97 s to 1.9 min each on 16 vCPUs (AMD EPYC), summing to 7.1 min.", "Together these used 21 vCPU-hours.", "These runs were for 5 cuts of its faces together."]}}